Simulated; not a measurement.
{"material": "Pm-3m SrZrO₃(100) on I4/mmm Sr₂ZnN₂(001)", "family": "junctions of semiconductors and insulators", "design": {"substrate": "Sr2ZnN2", "film": "SrZrO3 Pm-3m", "fit": 1}, "method": "One abrupt interface between two stoichiometric slabs in vacuum, at 0 K, with the film strained to the substrate. Indices are on the axes of each space group's standard setting. Each crystal was relaxed beforehand in r²SCAN+rVV10 in VASP. The learned potential PET-MAD ranked its faces and endings, and with D3 chose the arrangement, and but for magnetic metals and some other magnets set the film's thinning and inner displacements and each slab's far face, which DFT holds as they are. r²SCAN+rVV10 in our DFT code (PAW, 480 eV, dipole correction) relaxed up to 6 Å on each side of the interface, and the same atoms of each slab alone, for up to three pairs of endings. The values are those of the pair with the highest work of separation less the cost of its two cuts, which is the potential's less what the bare slabs gain in DFT. Band edges are those of the unstrained bulk crystals in HSE06, plus any spin–orbit shift from r²SCAN in VASP, lined up by the atoms' potentials in each slab's middle, and followed to the interface along any field there.", "check_against_measurements": {"summary": "The valence offsets were compared with published measurements on 103 pairs, whatever face was measured, and the conduction offsets on 40, many of them derived from measured gaps. They were 0.91 and 0.93 eV off (root mean square). Half of the valence offsets were within 0.38 eV, but 19 missed by over 1 eV, and the worst by 3.9 eV. Sorted afterwards, those with a face that is said to be made neutral by a partly filled plane, or with a warning of a field, did no better than predicting no change, and those with a gap of over 6 eV were about 1.2 eV off. The work and the dipole are unchecked. About a fifth of the library was added after this comparison: most of its magnets, ordered alloys and semimetals, every crystal of over 24 atoms, and those with Pr, Nd or a noble gas.", "properties": {"valence offset": {"bar": "missed, with a mean error in a change of 0.92 eV, against a bar of 0.35 and 1.76 for predicting no change", "least_change_taken_as_resolved": "0.95 eV"}, "conduction offset": {"bar": "missed, with a mean error in a change of 0.70 eV, against a bar of 0.35 and 1.42 for predicting no change", "least_change_taken_as_resolved": "0.95 eV"}}}, "known_limit": "Our DFT code often warns that a k-mesh, which is shifted off Γ, lacks the crystal's symmetry. For 107 bulk crystals with that warning, the HSE06 gaps were within 0.1 eV of VASP's. Its effect on the slabs is untested.", "warnings": ["Nothing tests how far the two crystals would react in time, or whether this interface could be grown. Other faces, endings or oxygen contents can give very different values."], "caution": "Some of these results are doubtful; see the notes after them.", "substrate": {"formula": "Sr2ZnN2", "space_group": "I4/mmm", "lattice_lengths_A": [3.841, 3.841, 12.784], "face": "(001)", "cells_in_the_ending": 1, "outer_planes_before_relaxing": "SrN, Zn at 2.0 Å", "on_the_relaxed_bare_face": "each element's outermost atom lies at a depth of 0.0 Å for Sr, 0.2 Å for N and 2.1 Å for Zn", "hse06_gap_eV": 1.62, "r2scan_rvv10_gap_without_spin_orbit_coupling_eV": 1.08, "spin_orbit_coupling_included": true, "bare_ionisation_energy_eV": 2.22, "bare_electron_affinity_eV": 0.6}, "film": {"formula": "SrZrO3", "space_group": "Pm-3m", "lattice_lengths_A": [4.14, 4.14, 4.14], "face": "(100)", "cells_in_the_ending": 1, "outer_planes_before_relaxing": "ZrO₂, SrO at 2.1 Å", "on_the_relaxed_bare_face": "each element's outermost atom lies at a depth of 0.0 Å for O, 0.2 Å for Zr and 1.9 Å for Sr", "note": "The lattice lengths are the unstrained crystal's, and the bare levels the strained film's.", "hse06_gap_eV": 4.85, "r2scan_rvv10_gap_without_spin_orbit_coupling_eV": 3.9, "spin_orbit_coupling_included": true, "bare_ionisation_energy_eV": 6.13, "bare_electron_affinity_eV": 1.29}, "fit": "4 cells of SrZrO₃(100) on 5 of Sr₂ZnN₂(001), with [001] along [2-10], in 73.8 Å² and 200 atoms; the film is strained by +3.7% and +3.7% in the plane and −1.4% along its normal", "values": {"valence_offset_eV": -1.35, "conduction_offset_eV": 1.87, "work_of_separation_J_per_m2": 1.42, "shortest_distance_across_A": 2.31, "interface_dipole_eV": 2.56, "alignment": "straddling (type I), with the lower conduction edge in Sr₂ZnN₂ and the higher valence edge in Sr₂ZnN₂"}, "standard_errors": {}, "definitions": {"valence_offset_eV": "The film's valence edge less the substrate's.", "conduction_offset_eV": "The film's conduction edge less the substrate's.", "work_of_separation_J_per_m2": "The energy to part the interface into two relaxed slabs, with the film still strained.", "shortest_distance_across_A": "The shortest distance between an atom of the substrate and one of the film.", "interface_dipole_eV": "How far joining raises the film's levels against the substrate's, from where a common vacuum level puts them."}, "search": ["the learned potential PET-MAD, with D3's dispersion, relaxed 32 placings of 2 pairs of endings, and has a work of separation of 1.46 J/m² for this one", "Sr₂ZnN₂ ends, before relaxing and in one cell of its face, in SrN, Zn at 2.0 Å", "SrZrO₃ ends, before relaxing and in one cell of its face, in ZrO₂, SrO at 2.1 Å"], "other_endings": ["in the same DFT with SrZrO₃ ending in SrO, ZrO₂ at 2.1 Å, which ranks 0.54 J/m² behind: valence offset −2.60 eV, conduction offset +0.63 eV, dipole +0.59 eV and work of separation 0.85 J/m², with a bare ionisation energy of 5.40 eV for SrZrO₃ and O–Sr nearest across (its joined cell's furthest atom, of Sr, moved 0.94 Å; less sure, for states deep in a bare slab's gap)"], "bonding": "shortest distance across 2.31 Å (Zr–N, the film's atom first); contacts within 1.17 times their covalent radii and 0.7 Å of both atoms' shortest: Zr–N 5.4 per nm² at 2.31–2.34 Å, O–Sr 10.8 per nm² at 2.33–2.80 Å", "structure": {"cell_A": [[3.841, 7.682, 0.0], [-7.682, 3.841, 0.0], [0.0, 0.0, 57.6]], "symbols": "Sr N Zn N Sr Sr N Zn N Sr Sr N Zn N Sr Sr N Zn N Sr Sr N Zn N Sr Sr N Zn N Sr Sr N Zn N Sr Sr N Zn N Sr Sr N Zn N Sr Sr N Zn N Sr Sr N Zn N Sr Sr N Zn N Sr Sr N Zn N Sr Sr N Zn N Sr Sr N Zn N Sr Sr N Zn N Sr Sr N Zn N Sr Sr N Zn N Sr Sr N Zn N Sr Sr N Zn N Sr Sr O Zr O O Sr O Zr O O Sr O Zr O O Sr O Zr O O Sr O Zr O O Sr O Zr O O Sr O Zr O O Sr O Zr O O Sr O Zr O O Sr O Zr O O Sr O Zr O O Sr O Zr O O Sr O Zr O O Sr O Zr O O Sr O Zr O O Sr O Zr O O Sr O Zr O O Sr O Zr O O Sr O Zr O O Sr O Zr O O", "substrate_atoms": 100, "positions_from_the_learned_potential_A": [[0.01, 7.68, 6.99], [-1.92, 5.76, 7.28], [-1.92, 5.76, 9.1], [-1.92, 5.76, 10.92], [-0.0, 7.68, 11.11], [-1.92, 5.76, 13.45], [-0.0, 7.68, 13.65], [-0.0, 7.68, 15.47], [-0.0, 7.68, 17.3], [-1.92, 5.76, 17.5], [-0.0, 7.68, 19.84], [-1.92, 5.76, 20.04], [-1.92, 5.76, 21.87], [-1.92, 5.76, 23.69], [-0.0, 7.68, 23.89], [-1.88, 5.77, 26.22], [0.01, 7.7, 26.58], [-3.46, 3.87, 28.38], [-3.24, 4.18, 30.19], [-1.73, 6.19, 29.99], [-3.84, 3.84, 6.99], [-1.92, 9.6, 7.28], [-1.92, 9.6, 9.1], [-1.92, 9.6, 10.92], [-3.85, 3.84, 11.11], [-1.92, 9.6, 13.45], [-3.84, 3.84, 13.65], [-3.84, 3.84, 15.47], [-3.84, 3.84, 17.3], [-1.92, 9.6, 17.5], [-3.84, 3.84, 19.84], [-1.92, 9.6, 20.04], [-1.92, 9.6, 21.87], [-1.92, 9.6, 23.69], [-3.84, 3.84, 23.89], [-1.93, 9.63, 26.22], [-3.83, 3.83, 26.58], [-3.85, 7.66, 27.94], [-3.85, 7.65, 29.68], [-2.38, 9.75, 29.94], [-3.84, 7.68, 6.99], [-5.76, 5.76, 7.28], [-5.76, 5.76, 9.1], [-5.76, 5.76, 10.92], [-3.85, 7.68, 11.11], [-5.76, 5.76, 13.45], [-3.84, 7.68, 13.65], [-3.84, 7.68, 15.47], [-3.84, 7.68, 17.3], [-5.76, 5.76, 17.5], [-3.84, 7.68, 19.84], [-5.76, 5.76, 20.04], [-5.76, 5.76, 21.87], [-5.76, 5.76, 23.69], [-3.84, 7.68, 23.89], [-5.75, 5.73, 26.22], [-3.84, 7.69, 26.17], [3.46, 7.67, 28.37], [3.25, 7.36, 30.18], [-5.36, 5.55, 29.99], [-7.68, 3.84, 6.99], [1.92, 5.76, 7.28], [1.92, 5.76, 9.1], [1.92, 5.76, 10.92], [3.84, 7.68, 11.11], [1.92, 5.76, 13.45], [3.84, 7.68, 13.65], [3.84, 7.68, 15.47], [3.84, 7.68, 17.3], [1.92, 5.76, 17.5], [3.84, 7.68, 19.84], [1.92, 5.76, 20.04], [1.92, 5.76, 21.87], [1.92, 5.76, 23.69], [3.84, 7.68, 23.89], [1.89, 5.75, 26.22], [-0.02, 0.01, 26.58], [0.02, 3.47, 28.38], [0.33, 3.26, 30.19], [1.77, 5.31, 29.98], [0.01, 3.84, 6.99], [-1.92, 1.92, 7.28], [-1.92, 1.92, 9.1], [-1.92, 1.92, 10.92], [-0.0, 3.84, 11.11], [-1.92, 1.92, 13.45], [-0.0, 3.84, 13.65], [-0.0, 3.84, 15.47], [-0.0, 3.84, 17.3], [-1.92, 1.92, 17.5], [-0.0, 3.84, 19.84], [-1.92, 1.92, 20.04], [-1.92, 1.92, 21.87], [-1.92, 1.92, 23.69], [-0.0, 3.84, 23.89], [-1.92, 1.92, 26.24], [-0.01, 3.83, 26.58], [-0.02, 8.06, 28.37], [-0.33, 8.3, 30.18], [-1.92, 1.93, 30.83], [-5.59, 4.19, 50.33], [-3.03, 4.51, 50.61], [-2.83, 4.91, 48.64], [-4.82, 5.75, 48.58], [-3.87, 2.88, 48.57], [-5.6, 4.13, 46.52], [-2.97, 4.63, 46.57], [-2.87, 4.83, 44.54], [-4.79, 5.79, 44.54], [-3.83, 2.91, 44.54], [-5.75, 3.87, 42.5], [-2.87, 4.83, 42.5], [-2.87, 4.83, 40.46], [-4.79, 5.79, 40.46], [-3.83, 2.91, 40.46], [-5.75, 3.87, 38.41], [-2.87, 4.83, 38.41], [-2.91, 4.89, 36.38], [-5.0, 5.44, 36.52], [-3.52, 2.72, 36.34], [-5.84, 4.05, 34.42], [-3.2, 5.07, 34.37], [-3.12, 4.63, 32.39], [-4.95, 5.72, 32.28], [-3.78, 2.72, 32.73], [-3.67, 8.03, 50.33], [-1.11, 8.35, 50.61], [-0.91, 8.75, 48.64], [-2.9, 9.59, 48.58], [-1.95, 6.72, 48.57], [-3.68, 7.97, 46.52], [-1.05, 8.47, 46.57], [-0.94, 8.67, 44.54], [-2.87, 9.63, 44.54], [-1.9, 6.75, 44.54], [-3.83, 7.71, 42.5], [-0.94, 8.67, 42.5], [-0.94, 8.67, 40.46], [-2.87, 9.63, 40.46], [-1.9, 6.75, 40.46], [-3.83, 7.71, 38.41], [-0.94, 8.67, 38.41], [-1.01, 8.7, 36.37], [-2.64, 9.98, 36.5], [-2.2, 6.87, 36.56], [-3.84, 7.72, 33.99], [-1.15, 8.29, 34.37], [-0.79, 8.46, 32.38], [-2.71, 9.61, 32.25], [-1.85, 6.56, 32.29], [-1.75, 2.27, 50.33], [0.81, 2.59, 50.61], [1.01, 2.99, 48.64], [-0.98, 3.83, 48.58], [-0.03, 0.96, 48.57], [-1.76, 2.21, 46.52], [0.87, 2.71, 46.57], [0.98, 2.91, 44.54], [-0.94, 3.87, 44.54], [0.02, 0.99, 44.54], [-1.9, 1.95, 42.5], [0.98, 2.91, 42.5], [0.98, 2.91, 40.46], [-0.94, 3.87, 40.46], [0.02, 0.99, 40.46], [-1.9, 1.95, 38.41], [0.98, 2.91, 38.41], [0.99, 2.94, 36.38], [-0.83, 4.18, 36.3], [-0.26, 1.16, 36.3], [-1.94, 1.93, 34.48], [1.27, 3.12, 34.37], [0.77, 3.14, 32.39], [-1.13, 3.78, 32.76], [-0.04, 1.15, 32.71], [0.17, 6.11, 50.33], [2.73, 6.43, 50.61], [2.93, 6.83, 48.64], [0.94, 7.67, 48.58], [1.89, 4.8, 48.57], [0.16, 6.05, 46.52], [2.79, 6.55, 46.57], [2.9, 6.75, 44.54], [0.98, 7.71, 44.54], [1.94, 4.83, 44.54], [0.02, 5.79, 42.5], [2.9, 6.75, 42.5], [2.9, 6.75, 40.46], [0.98, 7.71, 40.46], [1.94, 4.83, 40.46], [0.02, 5.79, 38.41], [2.9, 6.75, 38.41], [2.88, 6.7, 36.37], [0.89, 7.4, 36.3], [2.25, 4.7, 36.54], [-0.11, 5.83, 34.33], [-4.39, 10.37, 34.36], [3.11, 6.93, 32.38], [1.16, 7.78, 32.71], [1.87, 4.98, 32.3]], "relaxed_positions_A": [[0.01, 7.68, 6.99], [-1.92, 5.76, 7.28], [-1.92, 5.76, 9.1], [-1.92, 5.76, 10.92], [-0.0, 7.68, 11.11], [-1.92, 5.76, 13.45], [0.0, 7.68, 13.65], [0.0, 7.68, 15.47], [0.0, 7.68, 17.3], [-1.92, 5.76, 17.5], [0.0, 7.68, 19.84], [-1.92, 5.76, 20.04], [-1.92, 5.76, 21.87], [-1.92, 5.76, 23.69], [0.0, 7.68, 23.89], [-1.89, 5.77, 26.24], [0.02, 7.7, 26.54], [-3.5, 3.84, 28.36], [-3.28, 4.16, 30.15], [-1.76, 6.17, 30.02], [-3.84, 3.84, 6.99], [-1.92, 9.6, 7.28], [-1.92, 9.6, 9.1], [-1.92, 9.6, 10.92], [-3.85, 3.84, 11.11], [-1.92, 9.6, 13.45], [-3.84, 3.84, 13.65], [-3.84, 3.84, 15.47], [-3.84, 3.84, 17.3], [-1.92, 9.6, 17.5], [-3.84, 3.84, 19.84], [-1.92, 9.6, 20.04], [-1.92, 9.6, 21.87], [-1.92, 9.6, 23.69], [-3.84, 3.84, 23.89], [-1.93, 9.63, 26.23], [-3.82, 3.82, 26.54], [-3.85, 7.67, 27.95], [-3.86, 7.67, 29.69], [-2.34, 9.75, 29.99], [-3.84, 7.68, 6.99], [-5.76, 5.76, 7.28], [-5.76, 5.76, 9.1], [-5.76, 5.76, 10.92], [-3.85, 7.68, 11.11], [-5.76, 5.76, 13.45], [-3.84, 7.68, 13.65], [-3.84, 7.68, 15.47], [-3.84, 7.68, 17.3], [-5.76, 5.76, 17.5], [-3.84, 7.68, 19.84], [-5.76, 5.76, 20.04], [-5.76, 5.76, 21.87], [-5.76, 5.76, 23.69], [-3.84, 7.68, 23.89], [-5.75, 5.73, 26.24], [-3.84, 7.68, 26.18], [3.51, 7.69, 28.35], [3.3, 7.38, 30.14], [-5.38, 5.58, 30.02], [-7.68, 3.84, 6.99], [1.92, 5.76, 7.28], [1.92, 5.76, 9.1], [1.92, 5.76, 10.92], [3.84, 7.68, 11.11], [1.92, 5.76, 13.45], [3.84, 7.68, 13.65], [3.84, 7.68, 15.47], [3.84, 7.68, 17.3], [1.92, 5.76, 17.5], [3.84, 7.68, 19.84], [1.92, 5.76, 20.04], [1.92, 5.76, 21.87], [1.92, 5.76, 23.69], [3.84, 7.68, 23.89], [1.89, 5.75, 26.24], [-0.02, 0.02, 26.53], [0.0, 3.51, 28.37], [0.32, 3.31, 30.17], [1.76, 5.37, 30.03], [0.01, 3.84, 6.99], [-1.92, 1.92, 7.28], [-1.92, 1.92, 9.1], [-1.92, 1.92, 10.92], [-0.0, 3.84, 11.11], [-1.92, 1.92, 13.45], [0.0, 3.84, 13.65], [0.0, 3.84, 15.47], [0.0, 3.84, 17.3], [-1.92, 1.92, 17.5], [0.0, 3.84, 19.84], [-1.92, 1.92, 20.04], [-1.92, 1.92, 21.87], [-1.92, 1.92, 23.69], [0.0, 3.84, 23.89], [-1.92, 1.92, 26.24], [-0.02, 3.82, 26.55], [0.0, 8.02, 28.35], [-0.32, 8.24, 30.15], [-1.92, 1.92, 30.83], [-5.59, 4.19, 50.36], [-3.04, 4.51, 50.64], [-2.84, 4.91, 48.67], [-4.82, 5.74, 48.61], [-3.87, 2.88, 48.6], [-5.6, 4.13, 46.55], [-2.98, 4.63, 46.6], [-2.87, 4.83, 44.57], [-4.79, 5.79, 44.57], [-3.83, 2.91, 44.57], [-5.75, 3.87, 42.53], [-2.87, 4.83, 42.53], [-2.87, 4.83, 40.49], [-4.79, 5.79, 40.49], [-3.83, 2.91, 40.49], [-5.75, 3.87, 38.44], [-2.87, 4.83, 38.44], [-2.9, 4.89, 36.43], [-4.99, 5.46, 36.54], [-3.55, 2.73, 36.35], [-5.83, 4.03, 34.49], [-3.21, 5.05, 34.39], [-3.13, 4.63, 32.43], [-4.93, 5.73, 32.3], [-3.79, 2.71, 32.72], [-3.67, 8.03, 50.36], [-1.12, 8.35, 50.64], [-0.92, 8.75, 48.67], [-2.9, 9.58, 48.61], [-1.95, 6.72, 48.6], [-3.68, 7.97, 46.55], [-1.06, 8.47, 46.6], [-0.95, 8.67, 44.57], [-2.87, 9.63, 44.57], [-1.91, 6.75, 44.57], [-3.83, 7.71, 42.53], [-0.95, 8.67, 42.53], [-0.95, 8.67, 40.49], [-2.87, 9.63, 40.49], [-1.91, 6.75, 40.49], [-3.83, 7.71, 38.44], [-0.95, 8.67, 38.44], [-1.0, 8.7, 36.42], [-2.64, 9.96, 36.52], [-2.18, 6.85, 36.56], [-3.84, 7.71, 34.04], [-1.14, 8.29, 34.4], [-0.79, 8.44, 32.43], [-2.72, 9.6, 32.28], [-1.85, 6.56, 32.32], [-1.75, 2.27, 50.36], [0.8, 2.59, 50.64], [1.0, 2.99, 48.67], [-0.98, 3.82, 48.61], [-0.03, 0.96, 48.6], [-1.76, 2.21, 46.55], [0.86, 2.71, 46.6], [0.97, 2.91, 44.57], [-0.95, 3.87, 44.57], [0.01, 0.99, 44.57], [-1.91, 1.95, 42.53], [0.97, 2.91, 42.53], [0.97, 2.91, 40.49], [-0.95, 3.87, 40.49], [0.01, 0.99, 40.49], [-1.91, 1.95, 38.44], [0.97, 2.91, 38.44], [0.99, 2.93, 36.42], [-0.84, 4.15, 36.31], [-0.24, 1.15, 36.32], [-1.94, 1.93, 34.52], [1.25, 3.11, 34.39], [0.77, 3.14, 32.43], [-1.14, 3.78, 32.77], [-0.03, 1.15, 32.7], [0.17, 6.11, 50.36], [2.72, 6.43, 50.64], [2.92, 6.83, 48.67], [0.94, 7.66, 48.61], [1.89, 4.8, 48.6], [0.16, 6.05, 46.55], [2.78, 6.55, 46.6], [2.89, 6.75, 44.57], [0.97, 7.71, 44.57], [1.93, 4.83, 44.57], [0.01, 5.79, 42.53], [2.89, 6.75, 42.53], [2.89, 6.75, 40.49], [0.97, 7.71, 40.49], [1.93, 4.83, 40.49], [0.01, 5.79, 38.44], [2.89, 6.75, 38.44], [2.88, 6.7, 36.41], [0.9, 7.43, 36.32], [2.22, 4.71, 36.54], [-0.1, 5.82, 34.39], [-4.4, 10.39, 34.39], [3.13, 6.92, 32.44], [1.17, 7.77, 32.71], [1.87, 4.97, 32.34]], "largest_force_eV_per_A": 0.031}, "notes_on_the_results": {"warnings": ["Alone, the slab of Sr₂ZnN₂ has states deep in its gap, as a face that isn't fully reconstructed does. Its bare levels, the dipole and the work may therefore be far from a real surface's, and so may the line-up where the crystals hardly bond.", "In the slab of SrZrO₃, the elements' potentials have shifted from the bulk's by amounts that differ by 0.43 eV, and their mean places its edges.", "In the joined cell, through much of the slab of SrZrO₃, some distances between neighbours have changed by about 0.4 Å beyond any strain, so it may no longer have the structure that is named."]}, "run_times": ["structure search with the learned potential PET-MAD and D3 (200 atoms): 311 s on 16 vCPUs (Intel Xeon).", "r²SCAN+rVV10 potentials and edges of a bulk crystal in our DFT code, 2 runs (5 atoms): 4 s each on 16 vCPUs (AMD EPYC).", "HSE06 band edges of a bulk crystal in our DFT code, 2 runs (5 atoms): 6 to 7 s each on 16 vCPUs (AMD EPYC).", "r²SCAN+rVV10 relaxation of a slab in our DFT code, 5 runs (100 to 200 atoms): 52 to 516 s each on 16 vCPUs (AMD EPYC, Intel Xeon).", "r²SCAN+rVV10 single point of a slab in our DFT code, 2 runs (200 atoms): 418 to 540 s each on 60 vCPUs (AMD EPYC, Intel Xeon).", "r²SCAN+rVV10 single point of a slab in our DFT code, 3 runs (100 atoms): 67 to 112 s each on 16 vCPUs (AMD EPYC)."]}